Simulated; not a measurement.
{"formula": "Tl4UO5", "space_group": "I4/m", "property": "elastic stiffness", "method": {"name": "r²SCAN, from the stresses under strains of about 1% with the atoms relaxed, at 0 K", "program": "dft", "known_error": "In our tests of r²SCAN on semiconductors and insulators without moments, the bulk modulus was typically 6% from the measured one (167 crystals), and the shear modulus 4%, mostly too high (57)."}, "notes": ["The constants are the independent ones, in Voigt's notation, with x along a and y in the plane of a and b.", "The first three moduli are a polycrystal's, as Hill's means of Reuss's and Voigt's bounds, and they give the sound speeds and the Debye temperature. The hydrostatic bulk modulus is a single crystal's, in the limit of zero pressure. The minimum conductivity is Cahill's estimate of what vibrations alone would carry in the same solid fully disordered, at high temperature, and isn't the crystal's.", "An elastically stable crystal can still have unstable vibrations.", "The values leave out spin–orbit coupling.", "The remaining notes are on the crystal's structure and ground state.", "Where empty 5f levels set the gap, that in r²SCAN can be far narrower than a hybrid functional's, and we haven't tested it against measurement.", "With spin–orbit coupling a gap in r²SCAN is usually too narrow, so it needn't be nearer the real one than the gap without."], "structure": {"cell": {"a": 9.481, "c": 4.376}, "sites": [["Tl", "8h", 0.1939, 0.4053, 0], ["U", "2a", 0, 0, 0], ["O", "2b", 0, 0, 0.5], ["O", "8h", 0.1441, 0.8387, 0]], "relaxed_in": "r²SCAN", "starting_structure": "a guess, made by putting other elements into another crystal's structure, and relaxing or resizing it with learned potentials"}, "values": {"bulk_modulus_GPa": 41.2, "shear_modulus_GPa": 19.9, "young_modulus_GPa": 51.5, "poisson_ratio": 0.29, "elastically_stable": true, "elastic_constants_GPa": {"C11": 57.7, "C12": 17.5, "C13": 38.7, "C33": 97.2, "C44": 26.3, "C66": 13.0, "C16": -0.7}, "density_g_per_cm3": 9.59, "hydrostatic_bulk_modulus_GPa": 37.6, "bulk_modulus_bounds_GPa": [37.6, 44.7], "shear_modulus_bounds_GPa": [18.9, 21.0], "universal_anisotropy_index": 0.74, "bulk_over_shear_modulus": 2.07, "young_moduli_along_x_y_z_GPa": [42.1, 42.1, 57.4], "linear_compressibilities_along_x_y_z_per_TPa": [13.6, 13.6, -0.51], "longitudinal_sound_speed_km_per_s": 2.66, "transverse_sound_speed_km_per_s": 1.44, "mean_sound_speed_km_per_s": 1.61, "debye_temperature_K": 177, "minimum_lattice_thermal_conductivity_W_per_m_K": 0.42}, "ground_state": {"method": "r²SCAN", "program": "dft", "energy_above_hull_meV_per_atom": 0, "magnetic_order": "none"}, "run_times": {"this_property": ["r²SCAN relaxation in a fixed cell for the elastic constants, 4 runs (10 atoms, 81 k-points, 5 steps): 9 to 16 s each on 16 vCPUs (Intel Xeon), summing to 54 s.", "r²SCAN relaxation in a fixed cell for the elastic constants (10 atoms, 81 k-points, 4 steps): 22 s on 4 vCPUs (Intel Xeon).", "Together these used 16 vCPU-minutes."]}}